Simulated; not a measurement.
{"material": "amorphous Si₅₃Y₃₇Sc₁₀ oxynitride with 15% N", "family": "silicate, aluminate and oxynitride glasses", "design": {"Al": 0, "Mg": 0, "Sr": 0, "La": 0, "Y": 37, "Sc": 10, "Ta": 0, "Ti": 0, "nitrogen": 15}, "nominal_atomic_percent": {"Si": 20.06, "Y": 14.01, "Sc": 3.79, "O": 52.83, "N": 9.32}, "method": "One small cell of this glass, which a learned potential quenched from the melt. r²SCAN in the DFT code relaxed the atoms without spin, in a cell whose volume the potential had set, and HSE06 was run on the result. A gap lies between a cell's highest filled and lowest empty levels at Γ, so tail and defect states count. The formation energy is from the elements' crystals and O₂ and N₂ molecules, with no correction. The quench is many orders of magnitude faster than any real melt's, and the glass has no hydrogen or pores, so a deposited film may be denser or lighter. This composition may crystallise, unmix or lose nitrogen when it is really melted.", "check_against_measurements": "None of these values has been checked against measurements.", "atoms_in_the_cell": {"N": 8, "O": 43, "Sc": 3, "Si": 17, "Y": 11}, "shows_crystalline_order": false, "formation_energy_ev_per_atom": -2.992, "r2scan_gap_ev": 3.439, "hse06_gap_ev": 4.437, "relaxation": {"converged": true, "steps": 9, "energy_change_ev": -0.12, "largest_force_left_ev_per_angstrom": 0.038}, "structure_from_the_learned_potential": {"cubic_cell_side_angstrom": 10.256, "positions_angstrom": {"N": [[3.167, 3.523, 7.651], [9.054, 8.173, 8.05], [6.345, 3.531, 1.117], [4.358, 7.713, 3.033], [9.931, 10.054, 6.244], [0.959, 7.398, 6.136], [5.631, 2.758, 3.651], [7.594, 4.858, 9.05]], "O": [[2.355, 10.206, 5.459], [5.377, 7.603, 7.712], [0.447, 4.195, 7.835], [2.834, 7.351, 8.884], [5.551, 10.142, 2.534], [8.26, 5.366, 6.577], [10.103, 10.235, 9.685], [8.141, 1.677, 2.513], [0.851, 6.028, 0.029], [3.793, 2.799, 1.594], [4.332, 4.976, 2.907], [3.723, 10.234, 8.149], [7.419, 1.197, 4.872], [6.383, 0.121, 7.41], [8.129, 2.239, 9.877], [1.563, 8.51, 0.639], [6.425, 7.83, 1.325], [4.35, 9.058, 0.496], [2.901, 2.348, 3.962], [5.735, 4.121, 7.152], [4.948, 8.968, 5.4], [6.257, 6.84, 4.951], [4.692, 4.797, 9.517], [8.418, 9.136, 2.62], [5.23, 2.091, 8.834], [9.121, 4.139, 0.861], [4.635, 1.693, 6.242], [1.825, 4.68, 5.412], [10.092, 5.651, 4.387], [1.085, 2.032, 6.768], [1.173, 3.511, 2.171], [8.148, 3.819, 4.234], [3.656, 6.654, 5.416], [1.819, 1.094, 1.701], [8.518, 8.044, 5.421], [3.226, 6.436, 0.995], [1.972, 6.363, 3.344], [8.9, 7.746, 0.402], [8.181, 2.905, 7.073], [1.375, 2.199, 9.422], [8.338, 6.455, 2.57], [7.624, 9.88, 9.778], [0.173, 1.518, 4.448]], "Sc": [[8.053, 6.025, 4.6], [8.871, 0.101, 4.166], [6.7, 8.425, 6.638]], "Si": [[9.8, 8.362, 6.467], [7.675, 3.819, 0.131], [2.394, 2.454, 2.421], [4.827, 7.491, 4.665], [9.003, 9.002, 9.576], [4.956, 0.926, 7.632], [8.023, 7.828, 1.801], [0.975, 0.752, 5.694], [5.113, 8.734, 1.871], [3.449, 6.331, 2.601], [2.038, 7.125, 0.026], [7.374, 4.281, 7.467], [1.618, 3.05, 8.045], [5.116, 3.584, 2.249], [7.312, 2.466, 3.793], [4.634, 3.651, 8.429], [1.322, 6.168, 4.977]], "Y": [[3.88, 3.839, 5.477], [10.098, 2.064, 0.881], [5.04, 6.858, 9.628], [4.42, 0.72, 4.357], [6.586, 1.141, 0.867], [9.974, 3.621, 5.634], [2.35, 0.038, 10.068], [9.584, 5.907, 8.651], [0.079, 5.428, 2.086], [8.413, 0.953, 7.918], [3.099, 8.343, 6.89]]}}, "structure_relaxed_by_dft": {"cubic_cell_side_angstrom": 10.256, "positions_angstrom": {"N": [[3.16, 3.545, 7.651], [9.007, 8.174, 8.018], [6.397, 3.488, 1.14], [4.35, 7.682, 3.033], [9.936, 10.051, 6.225], [0.959, 7.402, 6.131], [5.659, 2.706, 3.626], [7.564, 4.849, 9.041]], "O": [[2.365, 10.194, 5.473], [5.347, 7.563, 7.7], [0.419, 4.185, 7.843], [2.789, 7.431, 8.924], [5.499, 10.115, 2.516], [8.231, 5.387, 6.581], [10.162, 10.19, 9.618], [8.226, 1.729, 2.565], [0.83, 6.052, 0.034], [3.816, 2.777, 1.579], [4.339, 4.951, 2.892], [3.704, 10.239, 8.151], [7.494, 1.223, 4.905], [6.357, 0.079, 7.417], [8.167, 2.243, 9.875], [1.537, 8.481, 0.761], [6.418, 7.821, 1.313], [4.303, 8.967, 0.493], [2.892, 2.346, 3.952], [5.707, 4.152, 7.14], [4.946, 8.948, 5.394], [6.243, 6.807, 4.953], [4.695, 4.786, 9.537], [8.355, 9.241, 2.54], [5.231, 2.112, 8.789], [9.128, 4.191, 0.818], [4.633, 1.67, 6.23], [1.827, 4.678, 5.421], [10.095, 5.645, 4.404], [1.089, 2.04, 6.767], [1.197, 3.522, 2.154], [8.149, 3.849, 4.246], [3.629, 6.652, 5.407], [1.83, 1.1, 1.698], [8.517, 8.039, 5.405], [3.199, 6.387, 1.002], [1.97, 6.335, 3.351], [8.9, 7.756, 0.377], [8.135, 2.917, 7.072], [1.396, 2.214, 9.416], [8.374, 6.541, 2.593], [7.66, 9.902, 9.783], [0.2, 1.534, 4.46]], "Sc": [[8.069, 6.063, 4.607], [8.905, 0.124, 4.162], [6.685, 8.386, 6.652]], "Si": [[9.796, 8.361, 6.451], [7.674, 3.803, 0.11], [2.418, 2.461, 2.402], [4.816, 7.476, 4.666], [9.015, 9.005, 9.542], [4.94, 0.924, 7.636], [8.022, 7.886, 1.774], [0.988, 0.757, 5.702], [5.091, 8.703, 1.861], [3.443, 6.299, 2.603], [2.021, 7.139, 0.072], [7.343, 4.3, 7.453], [1.611, 3.059, 8.038], [5.133, 3.558, 2.236], [7.343, 2.483, 3.828], [4.626, 3.669, 8.423], [1.333, 6.167, 4.989]], "Y": [[3.863, 3.825, 5.49], [10.158, 2.122, 0.819], [5.016, 6.856, 9.628], [4.396, 0.714, 4.354], [6.734, 1.104, 1.007], [9.974, 3.618, 5.646], [2.354, 10.227, 10.096], [9.554, 5.893, 8.678], [0.071, 5.438, 2.094], [8.377, 0.968, 7.899], [3.091, 8.355, 6.884]]}}, "run_times": ["a learned potential's quench at 7 K/ps in LAMMPS, 4 melts to a run, 4 runs (399 atoms): 4,405 to 4,557 s each on 4 vCPUs (AMD EPYC).", "a learned potential's quench of 6 small cells in LAMMPS (82 atoms): 263 s on 4 vCPUs (AMD EPYC).", "r²SCAN relaxation, 6 runs (79 to 82 atoms): 27 to 159 s each on 16 vCPUs (AMD EPYC).", "r²SCAN single point, 6 runs (79 to 82 atoms): 6 to 16 s each on 16 vCPUs (AMD EPYC, Intel Xeon).", "HSE06 single point, 6 runs (79 to 82 atoms): 13 to 26 s each on 16 vCPUs (AMD EPYC)."]}